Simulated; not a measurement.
{"material": "amorphous Ge₃₁Se₆₉", "family": "chalcogenide glasses", "design": {"Ge": 31, "As": 0, "Sb": 0, "Si": 0, "Ga": 0, "chalcogens": {"Se": 100}}, "nominal_atomic_percent": {"Ge": 31, "Se": 69.0}, "method": "One small cell of this glass, which a learned potential quenched from the melt. r²SCAN-D3 in the DFT code relaxed the atoms without spin, in a cell whose volume the potential had set, and HSE06 was run on the result. A gap lies between a cell's highest filled and lowest empty levels at Γ. The gap without tail states leaves about four orbitals per hundred atoms out of each band. The formation energy is from the elements' crystals, with no correction. The quench is many orders of magnitude faster than any real melt's, and the glass has no hydrogen or pores, so a deposited film may be denser or lighter. This composition may crystallise or unmix when it is really melted. In tests r²SCAN-D3 lowered the potential's resting cells by 20 to 75 meV/atom, so the potential's structures are approximate.", "check_against_measurements": "None of these values has been checked against measurements.", "atoms_in_the_cell": {"Ge": 25, "Se": 55}, "shows_crystalline_order": false, "formation_energy_ev_per_atom": -0.153, "r2scan_gap_ev": 0.861, "r2scan_gap_without_tail_states_ev": 1.586, "hse06_gap_ev": 1.24, "hse06_gap_without_tail_states_ev": 2.128, "relaxation": {"converged": true, "steps": 8, "energy_change_ev": -1.955, "largest_force_left_ev_per_angstrom": 0.048}, "structure_from_the_learned_potential": {"cubic_cell_side_angstrom": 13.812, "positions_angstrom": {"Ge": [[0.239, 1.571, 9.491], [6.56, 5.222, 2.49], [7.088, 11.508, 13.494], [7.171, 9.001, 6.351], [3.164, 4.261, 3.557], [6.353, 12.204, 7.175], [13.505, 4.372, 2.844], [13.15, 12.193, 1.185], [11.989, 9.898, 3.727], [10.179, 11.756, 1.314], [4.677, 9.756, 0.853], [3.195, 10.481, 11.951], [7.719, 1.064, 7.696], [0.902, 13.123, 11.963], [5.235, 11.185, 4.12], [2.678, 4.597, 9.522], [9.811, 10.003, 11.603], [13.387, 4.631, 9.081], [7.22, 7.239, 13.127], [11.086, 9.059, 6.579], [6.023, 3.991, 8.483], [10.086, 5.042, 2.937], [5.036, 7.136, 9.901], [9.209, 3.017, 10.089], [8.57, 4.14, 13.217]], "Se": [[0.804, 3.195, 1.099], [2.916, 0.152, 10.972], [5.993, 6.291, 7.916], [3.443, 8.441, 13.141], [3.688, 9.773, 2.989], [4.916, 5.759, 4.115], [9.293, 3.053, 1.731], [7.405, 3.201, 6.745], [1.109, 13.558, 0.478], [1.226, 5.441, 4.301], [5.844, 0.062, 8.775], [10.865, 11.053, 9.601], [3.199, 0.436, 3.284], [8.371, 6.654, 3.062], [8.11, 12.894, 1.301], [7.388, 10.208, 4.229], [6.874, 3.295, 10.604], [10.975, 11.164, 5.503], [4.315, 11.415, 6.278], [6.861, 8.206, 10.993], [9.842, 4.8, 8.623], [2.019, 0.175, 8.786], [3.321, 8.63, 9.12], [10.739, 4.229, 5.064], [3.843, 3.099, 8.134], [3.478, 2.212, 4.798], [0.181, 10.434, 2.534], [1.296, 6.06, 8.271], [11.532, 5.84, 9.91], [9.64, 0.906, 9.077], [9.202, 7.635, 6.669], [12.541, 7.986, 5.017], [10.226, 9.52, 2.172], [12.763, 0.245, 10.948], [4.588, 11.941, 13.513], [12.106, 9.288, 8.742], [11.984, 5.88, 1.799], [11.549, 13.288, 2.528], [9.428, 6.466, 13.227], [3.993, 5.498, 11.251], [0.902, 3.506, 10.893], [7.912, 13.418, 5.85], [11.534, 11.624, 13.165], [7.083, 9.253, 0.83], [3.026, 3.997, 1.2], [8.057, 11.766, 11.412], [7.12, 2.92, 2.714], [7.552, 10.481, 8.224], [0.855, 10.77, 11.651], [4.257, 10.676, 9.85], [12.91, 2.707, 7.765], [10.428, 3.008, 12.091], [5.705, 5.631, 0.267], [12.322, 2.745, 4.132], [5.383, 13.376, 3.103]]}}, "structure_relaxed_by_dft": {"cubic_cell_side_angstrom": 13.812, "positions_angstrom": {"Ge": [[0.037, 1.495, 9.529], [6.476, 5.344, 2.501], [7.316, 11.759, 13.484], [7.111, 8.821, 6.091], [3.11, 4.075, 3.508], [6.315, 12.094, 7.204], [13.446, 4.336, 2.915], [13.368, 12.06, 1.313], [12.299, 9.872, 3.864], [10.424, 11.805, 1.648], [4.751, 9.919, 0.584], [2.935, 10.621, 11.95], [7.696, 0.957, 7.675], [0.721, 12.99, 11.946], [5.484, 11.376, 3.96], [2.622, 4.52, 9.454], [10.087, 9.912, 11.453], [13.25, 4.608, 9.044], [7.131, 7.366, 13.149], [11.31, 9.093, 6.637], [5.943, 3.933, 8.529], [10.013, 5.136, 3.042], [4.887, 7.162, 9.914], [9.1, 3.013, 10.125], [8.31, 4.085, 13.232]], "Se": [[0.69, 2.808, 1.417], [2.67, 0.171, 10.951], [5.681, 6.191, 7.909], [3.264, 8.561, 13.141], [4.0, 9.879, 2.811], [4.828, 5.611, 4.164], [9.246, 3.188, 1.796], [7.333, 3.166, 6.813], [1.321, 13.32, 0.407], [1.271, 5.437, 4.201], [5.839, 0.0, 8.799], [11.202, 11.005, 9.608], [3.332, 0.385, 3.016], [8.262, 6.719, 3.226], [8.406, 12.925, 1.545], [7.637, 10.539, 4.272], [6.764, 3.3, 10.669], [11.45, 11.252, 5.596], [4.308, 11.674, 5.982], [6.673, 8.268, 11.004], [9.655, 4.803, 8.592], [1.772, 0.086, 8.792], [3.352, 8.712, 8.938], [10.705, 4.34, 5.156], [3.808, 2.867, 8.303], [3.236, 1.984, 4.722], [0.467, 10.349, 2.642], [1.193, 5.975, 8.221], [11.391, 5.879, 9.713], [9.572, 0.943, 9.102], [9.361, 7.792, 6.474], [12.814, 7.955, 5.121], [10.479, 9.528, 2.349], [12.617, 0.414, 11.229], [4.722, 11.965, 13.117], [12.497, 9.257, 8.707], [11.926, 5.836, 1.828], [11.93, 13.276, 2.762], [9.242, 6.397, 13.14], [3.783, 5.509, 11.243], [0.852, 3.461, 10.797], [7.99, 13.24, 5.923], [11.69, 11.672, 13.42], [7.184, 9.406, 0.71], [2.8, 3.8, 1.16], [8.615, 11.824, 11.485], [7.08, 3.047, 2.7], [7.285, 10.219, 8.148], [0.582, 10.708, 11.428], [4.112, 10.681, 9.864], [12.697, 2.646, 7.822], [10.28, 3.04, 12.128], [5.447, 6.072, 0.442], [12.131, 2.775, 4.14], [5.559, 13.5, 2.797]]}}, "run_times": ["a learned potential's quench at 0.5 K/ps in LAMMPS, 4 melts to a run, 4 runs (400 atoms): 5,438 to 5,579 s each on 4 vCPUs (AMD EPYC).", "a learned potential's quench of 6 small cells in LAMMPS (81 atoms): 203 s on 4 vCPUs (AMD EPYC).", "r²SCAN-D3 relaxation, 6 runs (80 to 81 atoms): 71 to 384 s each on 16 vCPUs (AMD EPYC).", "r²SCAN-D3 single point, 6 runs (80 to 81 atoms): 11 to 34 s each on 16 vCPUs (AMD EPYC, Intel Xeon).", "HSE06 single point, 6 runs (80 to 81 atoms): 32 to 120 s each on 16 vCPUs (AMD EPYC, Intel Xeon)."]}